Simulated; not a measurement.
{"series": "Thermal ALD from Ni(EtCp)2 and Al(N(CH3)2)3 and then H2", "what_changes": "the film or its face", "about": "These values are gathered from the members' own records, and the series may have further members that aren't given here. A pair of members is compared in the methods that have both. The methods disagree on it if two put it in opposite orders, each by more than any stated margin, and it's otherwise too close to tell if one is within that margin. Signs are counted likewise. A percentage is null where the mean size is within the margin. Agreement between methods doesn't show that they're right.", "quantities": [{"quantity": "the lowest temperature at which one dose of the precursor by itself leaves a C atom a nm² in broken ligands, in K", "methods_and_checks": ["Our own mean-field simulations of thermal ALD on one face of the film, every 25 °C from 50 to 650 °C, with rate constants from plane-wave DFT: rev-vdW-DF2's structures and vibrations, and each functional's single points. Doses are 10 Pa of the precursor for 2 s and 100 Pa of each co-reactant for 10 s. optB88-vdW is close kin to rev-vdW-DF2, and RPBE has no dispersion, which can give a molecule a false barrier to landing. The model has only the film's own surface and buries free carbon only where a quantity says so, so it can miss the decomposition that ends a real window. It assumes that by-products never return, so that an uphill cycle can run, that a dose of Si or B limits itself, and that just one layer of a compound film can react in a cycle, and mixes freely. It also assumes that H and a co-reactant's own species don't crowd the precursor's, though in DFT's layers they do. Many windows rest on that, so a note gives rev-vdW-DF2's value with shared crowding where it differs. Each cycle has its own list of steps, whose choice can change a carbon-bearing precursor's growth hundreds of times, and decide whether there is any. A full layer can jam, since a step's products need their whole size in it, which can give a false lack of growth. Growth can be very sensitive to those sizes: making one residue 7% smaller cut one cycle's a hundredfold, and giving fragments that differ only in H their own sizes, in place of one, moved some onsets by over 200 K, in several functionals alike. Growth counts as the film's where it's near its composition, the precursor doesn't go on depositing with its residues, and no one foreign solid stays favoured, with over one atom a nm² of its foreign elements on the face, through all the doses (in unlimited growth, the precursor's) of the last cycle, or of most of the last ones where they swing. One usually is after some dose, so a real film may be impure. Growth doesn't count as self-limited where a longer dose of the precursor, or of a co-reactant with Al or Zn, was found to raise the deposit steeply, to several layers. All four functionals put every checked deposition from a halide, a carbonyl or RuO4 too far uphill, by about half of its enthalpy's mean size, so a lack of growth, or etching, may be false even where they agree. This model missed our pass mark against published processes (70% of each outcome right, and temperatures within 50 K, better than guessing their median and 75% in order). So did an earlier version, whose cases guided its changes. It ran at its own doses, on flat faces, and is fitted to no case, but wasn't built blind to any. Growth counted, self-limited or not, at any temperature that the paper tried, unless one foreign solid stayed favoured. The figures are rev-vdW-DF2's. Its new cases are too few for a pass. Of 6 processes that grew the metal, it grew it in 3, but all of those are just old cases with one more dose. In 6 that grew an oxide or a nitride, it grew no metal, but nothing else either. For 7 precursors, its temperatures of decomposition were a mean 219 K from the published ones (42% of the absolute temperature; +162 K with its sign), or 120 K (23%; +40 K) if their carbon can become graphite, against 85 K for guessing their median. Many of the published ones are only upper bounds, and one is disputed. On the old cases, which are no test of the changes, it grew the metal in 19 of the 24 that did (RPBE in 4, and rev-vdW-DF2 in 2 if every adsorbate crowds every other), and wrongly in 3 of the 11 that didn't. It was off by 78 K (16%; +58 K) in 18 lowest reported temperatures of growth, against 47 K for guessing, and by 267 K (50%; +255 K) in 8 of decomposition, or 126 K (24%; +37 K) with graphite, against 86 K. Temperatures outside 50 to 650 °C count as those ends, and without graphite 9 of the 15 precursors didn't decompose below 650 °C. Most of the processes that grew the metal burn the ligands of Ru, Rh or Ir, and none confirms the model's growth from a chloride, or of a silicide or an aluminide. The model also missed our pass mark on published processes for Co, Cu, Ni, Pt, W and four nitrides, with no silicide or aluminide among them. They were listed beforehand, but the model was then changed after runs on closely related cycles, and a few weren't calculated. In rev-vdW-DF2 it grew the metal in 13 of 15 that did (7 if every adsorbate crowds every other, and 4 in RPBE), though two of those were only a Cu precursor's own decomposition. The count stayed at 13 until more of nitrogen's steps were added, which made it 14, but that came after these results had been seen, so the gain is no test. It grew the metal in just 2 of 12 more that had been set aside as poorer tests. It grew a conducting nitride in 2 of 10 that did, and only from 450 °C. Of 28 that gave an oxide, another nitride or nothing, it wrongly grew the conductor in 11 (4 with that crowding), and nothing in 14. With O₂ or O₃ as the only co-reactant, all 12 processes of Co, Cu, Ni and W really gave oxides, but it gave the metal in 7. It was off by a mean 122 K (23% of the absolute temperature; +89 K with its sign) in 11 lowest reported temperatures of growth, most of all on the nitrides, against 79 K for guessing their median. In 11 temperatures of decomposition, many only bounds and none on Cu or Ni, it was off by 264 K (51%; +264 K), or 135 K (26%; +84 K) with graphite, against 66 K. Those figures count as 650 °C the 2 that didn't grow below that, and the 7 that didn't decompose (1 with graphite)."], "members": [{"member": "NiAl(100)", "note": "Perhaps lower in rev-vdW-DF2, r²SCAN+rVV10, optB88-vdW and RPBE. The precursor's carbon has no sink in the model's main runs, so any that stays shuts the face, and limits the growth by assumption. A lack of deposition by the precursor alone, or a window's upper end, is therefore no sign that it's stable. In the other limit, if its carbon can also become graphite with no barrier, which may be too easy, the precursor alone first goes on depositing at 400 °C in rev-vdW-DF2. Only bare C atoms and chains become graphite, so any other fragments can jam the face, and delay that by over 100 K.", "rev-vdW-DF2": 323.0, "r²SCAN+rVV10": 323.0, "optB88-vdW": 323.0, "RPBE": 323.0}, {"member": "NiAl(110)", "note": "None up to 923 K in rev-vdW-DF2 and RPBE. Perhaps lower in r²SCAN+rVV10. Any metal from the precursor by itself grows at this compound face's rates, though it would soon cover the face, so such growth may be false. The precursor's carbon has no sink in the model's main runs, so any that stays shuts the face, and limits the growth by assumption. A lack of deposition by the precursor alone, or a window's upper end, is therefore no sign that it's stable. In the other limit, if its carbon can also become graphite with no barrier, which may be too easy, the precursor alone first goes on depositing at 225 °C in rev-vdW-DF2. Only bare C atoms and chains become graphite, so any other fragments can jam the face, and delay that by over 100 K.", "r²SCAN+rVV10": 323.0, "optB88-vdW": 498.0}, {"member": "Ni₂Al₃(10-11)", "note": "None up to 923 K in RPBE. Perhaps lower in rev-vdW-DF2 and optB88-vdW. The precursor's carbon has no sink in the model's main runs, so any that stays shuts the face, and limits the growth by assumption. A lack of deposition by the precursor alone, or a window's upper end, is therefore no sign that it's stable. In the other limit, if its carbon can also become graphite with no barrier, which may be too easy, the precursor alone first goes on depositing at 400 °C in rev-vdW-DF2. Only bare C atoms and chains become graphite, so any other fragments can jam the face, and delay that by over 100 K.", "rev-vdW-DF2": 323.0, "r²SCAN+rVV10": 348.0, "optB88-vdW": 323.0}], "agreement": {"margin": 25.0, "all methods but RPBE": {"on_each_member's_sign": {"agree": 3, "disagree": 0}, "on_each_pair's_order": {"agree": 0, "disagree": 0, "too_close_to_tell": 3}}, "all methods": {"on_each_member's_sign": {"agree": 3, "disagree": 0}, "on_each_pair's_order": {"agree": 0, "disagree": 0, "too_close_to_tell": 3}}, "optB88-vdW against r²SCAN+rVV10": {"on_each_member's_sign": {"agree": 3, "disagree": 0}, "on_each_pair's_order": {"agree": 0, "disagree": 0, "too_close_to_tell": 3}, "mean_difference": 50.0, "mean_absolute_difference_as_percent_of_the_mean_size": 20.1, "mean_absolute_difference_in_changes_between_members_as_percent_of_their_mean_size": null}, "rev-vdW-DF2 against r²SCAN+rVV10": {"on_each_member's_sign": {"agree": 2, "disagree": 0}, "on_each_pair's_order": {"agree": 0, "disagree": 0, "too_close_to_tell": 1}, "mean_difference": -12.5, "mean_absolute_difference_as_percent_of_the_mean_size": 3.7, "mean_absolute_difference_in_changes_between_members_as_percent_of_their_mean_size": null}}}, {"quantity": "the lowest temperature at which the precursor by itself goes on depositing if its carbon can also become graphite with no barrier, in K", "methods_and_checks": ["Our own mean-field simulations of thermal ALD on one face of the film, every 25 °C from 50 to 650 °C, with rate constants from plane-wave DFT: rev-vdW-DF2's structures and vibrations, and each functional's single points. Doses are 10 Pa of the precursor for 2 s and 100 Pa of each co-reactant for 10 s. optB88-vdW is close kin to rev-vdW-DF2, and RPBE has no dispersion, which can give a molecule a false barrier to landing. The model has only the film's own surface and buries free carbon only where a quantity says so, so it can miss the decomposition that ends a real window. It assumes that by-products never return, so that an uphill cycle can run, that a dose of Si or B limits itself, and that just one layer of a compound film can react in a cycle, and mixes freely. It also assumes that H and a co-reactant's own species don't crowd the precursor's, though in DFT's layers they do. Many windows rest on that, so a note gives rev-vdW-DF2's value with shared crowding where it differs. Each cycle has its own list of steps, whose choice can change a carbon-bearing precursor's growth hundreds of times, and decide whether there is any. A full layer can jam, since a step's products need their whole size in it, which can give a false lack of growth. Growth can be very sensitive to those sizes: making one residue 7% smaller cut one cycle's a hundredfold, and giving fragments that differ only in H their own sizes, in place of one, moved some onsets by over 200 K, in several functionals alike. Growth counts as the film's where it's near its composition, the precursor doesn't go on depositing with its residues, and no one foreign solid stays favoured, with over one atom a nm² of its foreign elements on the face, through all the doses (in unlimited growth, the precursor's) of the last cycle, or of most of the last ones where they swing. One usually is after some dose, so a real film may be impure. Growth doesn't count as self-limited where a longer dose of the precursor, or of a co-reactant with Al or Zn, was found to raise the deposit steeply, to several layers. All four functionals put every checked deposition from a halide, a carbonyl or RuO4 too far uphill, by about half of its enthalpy's mean size, so a lack of growth, or etching, may be false even where they agree. This model missed our pass mark against published processes (70% of each outcome right, and temperatures within 50 K, better than guessing their median and 75% in order). So did an earlier version, whose cases guided its changes. It ran at its own doses, on flat faces, and is fitted to no case, but wasn't built blind to any. Growth counted, self-limited or not, at any temperature that the paper tried, unless one foreign solid stayed favoured. The figures are rev-vdW-DF2's. Its new cases are too few for a pass. Of 6 processes that grew the metal, it grew it in 3, but all of those are just old cases with one more dose. In 6 that grew an oxide or a nitride, it grew no metal, but nothing else either. For 7 precursors, its temperatures of decomposition were a mean 219 K from the published ones (42% of the absolute temperature; +162 K with its sign), or 120 K (23%; +40 K) if their carbon can become graphite, against 85 K for guessing their median. Many of the published ones are only upper bounds, and one is disputed. On the old cases, which are no test of the changes, it grew the metal in 19 of the 24 that did (RPBE in 4, and rev-vdW-DF2 in 2 if every adsorbate crowds every other), and wrongly in 3 of the 11 that didn't. It was off by 78 K (16%; +58 K) in 18 lowest reported temperatures of growth, against 47 K for guessing, and by 267 K (50%; +255 K) in 8 of decomposition, or 126 K (24%; +37 K) with graphite, against 86 K. Temperatures outside 50 to 650 °C count as those ends, and without graphite 9 of the 15 precursors didn't decompose below 650 °C. Most of the processes that grew the metal burn the ligands of Ru, Rh or Ir, and none confirms the model's growth from a chloride, or of a silicide or an aluminide. The model also missed our pass mark on published processes for Co, Cu, Ni, Pt, W and four nitrides, with no silicide or aluminide among them. They were listed beforehand, but the model was then changed after runs on closely related cycles, and a few weren't calculated. In rev-vdW-DF2 it grew the metal in 13 of 15 that did (7 if every adsorbate crowds every other, and 4 in RPBE), though two of those were only a Cu precursor's own decomposition. The count stayed at 13 until more of nitrogen's steps were added, which made it 14, but that came after these results had been seen, so the gain is no test. It grew the metal in just 2 of 12 more that had been set aside as poorer tests. It grew a conducting nitride in 2 of 10 that did, and only from 450 °C. Of 28 that gave an oxide, another nitride or nothing, it wrongly grew the conductor in 11 (4 with that crowding), and nothing in 14. With O₂ or O₃ as the only co-reactant, all 12 processes of Co, Cu, Ni and W really gave oxides, but it gave the metal in 7. It was off by a mean 122 K (23% of the absolute temperature; +89 K with its sign) in 11 lowest reported temperatures of growth, most of all on the nitrides, against 79 K for guessing their median. In 11 temperatures of decomposition, many only bounds and none on Cu or Ni, it was off by 264 K (51%; +264 K), or 135 K (26%; +84 K) with graphite, against 66 K. Those figures count as 650 °C the 2 that didn't grow below that, and the 7 that didn't decompose (1 with graphite)."], "members": [{"member": "NiAl(100)", "note": "No temperature can be given in RPBE. With shared crowding, none. The precursor's carbon has no sink in the model's main runs, so any that stays shuts the face, and limits the growth by assumption. A lack of deposition by the precursor alone, or a window's upper end, is therefore no sign that it's stable. In the other limit, if its carbon can also become graphite with no barrier, which may be too easy, the precursor alone first goes on depositing at 400 °C in rev-vdW-DF2. Only bare C atoms and chains become graphite, so any other fragments can jam the face, and delay that by over 100 K.", "rev-vdW-DF2": 673.0, "r²SCAN+rVV10": 723.0, "optB88-vdW": 673.0}, {"member": "NiAl(110)", "note": "No temperature can be given in RPBE. Any metal from the precursor by itself grows at this compound face's rates, though it would soon cover the face, so such growth may be false. The precursor's carbon has no sink in the model's main runs, so any that stays shuts the face, and limits the growth by assumption. A lack of deposition by the precursor alone, or a window's upper end, is therefore no sign that it's stable. In the other limit, if its carbon can also become graphite with no barrier, which may be too easy, the precursor alone first goes on depositing at 225 °C in rev-vdW-DF2. Only bare C atoms and chains become graphite, so any other fragments can jam the face, and delay that by over 100 K.", "rev-vdW-DF2": 498.0, "r²SCAN+rVV10": 623.0, "optB88-vdW": 523.0}, {"member": "Ni₂Al₃(10-11)", "note": "No temperature can be given in RPBE. With shared crowding, none. The precursor's carbon has no sink in the model's main runs, so any that stays shuts the face, and limits the growth by assumption. A lack of deposition by the precursor alone, or a window's upper end, is therefore no sign that it's stable. In the other limit, if its carbon can also become graphite with no barrier, which may be too easy, the precursor alone first goes on depositing at 400 °C in rev-vdW-DF2. Only bare C atoms and chains become graphite, so any other fragments can jam the face, and delay that by over 100 K.", "rev-vdW-DF2": 673.0, "r²SCAN+rVV10": 723.0, "optB88-vdW": 673.0}], "agreement": {"margin": 25.0, "all methods": {"on_each_member's_sign": {"agree": 3, "disagree": 0}, "on_each_pair's_order": {"agree": 2, "disagree": 0, "too_close_to_tell": 1}}, "r²SCAN+rVV10 against rev-vdW-DF2": {"on_each_member's_sign": {"agree": 3, "disagree": 0}, "on_each_pair's_order": {"agree": 2, "disagree": 0, "too_close_to_tell": 1}, "mean_difference": 75.0, "mean_absolute_difference_as_percent_of_the_mean_size": 12.2, "mean_absolute_difference_in_changes_between_members_as_percent_of_their_mean_size": 42.9}, "optB88-vdW against rev-vdW-DF2": {"on_each_member's_sign": {"agree": 3, "disagree": 0}, "on_each_pair's_order": {"agree": 2, "disagree": 0, "too_close_to_tell": 1}, "mean_difference": 8.33, "mean_absolute_difference_as_percent_of_the_mean_size": 1.4, "mean_absolute_difference_in_changes_between_members_as_percent_of_their_mean_size": 14.3}}}, {"quantity": "the width of the film's window of self-limited growth up to 400 °C, in K (25 for each temperature in it)", "methods_and_checks": ["Our own mean-field simulations of thermal ALD on one face of the film, every 25 °C from 50 to 650 °C, with rate constants from plane-wave DFT: rev-vdW-DF2's structures and vibrations, and each functional's single points. Doses are 10 Pa of the precursor for 2 s and 100 Pa of each co-reactant for 10 s. optB88-vdW is close kin to rev-vdW-DF2, and RPBE has no dispersion, which can give a molecule a false barrier to landing. The model has only the film's own surface and buries free carbon only where a quantity says so, so it can miss the decomposition that ends a real window. It assumes that by-products never return, so that an uphill cycle can run, that a dose of Si or B limits itself, and that just one layer of a compound film can react in a cycle, and mixes freely. It also assumes that H and a co-reactant's own species don't crowd the precursor's, though in DFT's layers they do. Many windows rest on that, so a note gives rev-vdW-DF2's value with shared crowding where it differs. Each cycle has its own list of steps, whose choice can change a carbon-bearing precursor's growth hundreds of times, and decide whether there is any. A full layer can jam, since a step's products need their whole size in it, which can give a false lack of growth. Growth can be very sensitive to those sizes: making one residue 7% smaller cut one cycle's a hundredfold, and giving fragments that differ only in H their own sizes, in place of one, moved some onsets by over 200 K, in several functionals alike. Growth counts as the film's where it's near its composition, the precursor doesn't go on depositing with its residues, and no one foreign solid stays favoured, with over one atom a nm² of its foreign elements on the face, through all the doses (in unlimited growth, the precursor's) of the last cycle, or of most of the last ones where they swing. One usually is after some dose, so a real film may be impure. Growth doesn't count as self-limited where a longer dose of the precursor, or of a co-reactant with Al or Zn, was found to raise the deposit steeply, to several layers. All four functionals put every checked deposition from a halide, a carbonyl or RuO4 too far uphill, by about half of its enthalpy's mean size, so a lack of growth, or etching, may be false even where they agree. This model missed our pass mark against published processes (70% of each outcome right, and temperatures within 50 K, better than guessing their median and 75% in order). So did an earlier version, whose cases guided its changes. It ran at its own doses, on flat faces, and is fitted to no case, but wasn't built blind to any. Growth counted, self-limited or not, at any temperature that the paper tried, unless one foreign solid stayed favoured. The figures are rev-vdW-DF2's. Its new cases are too few for a pass. Of 6 processes that grew the metal, it grew it in 3, but all of those are just old cases with one more dose. In 6 that grew an oxide or a nitride, it grew no metal, but nothing else either. For 7 precursors, its temperatures of decomposition were a mean 219 K from the published ones (42% of the absolute temperature; +162 K with its sign), or 120 K (23%; +40 K) if their carbon can become graphite, against 85 K for guessing their median. Many of the published ones are only upper bounds, and one is disputed. On the old cases, which are no test of the changes, it grew the metal in 19 of the 24 that did (RPBE in 4, and rev-vdW-DF2 in 2 if every adsorbate crowds every other), and wrongly in 3 of the 11 that didn't. It was off by 78 K (16%; +58 K) in 18 lowest reported temperatures of growth, against 47 K for guessing, and by 267 K (50%; +255 K) in 8 of decomposition, or 126 K (24%; +37 K) with graphite, against 86 K. Temperatures outside 50 to 650 °C count as those ends, and without graphite 9 of the 15 precursors didn't decompose below 650 °C. Most of the processes that grew the metal burn the ligands of Ru, Rh or Ir, and none confirms the model's growth from a chloride, or of a silicide or an aluminide. The model also missed our pass mark on published processes for Co, Cu, Ni, Pt, W and four nitrides, with no silicide or aluminide among them. They were listed beforehand, but the model was then changed after runs on closely related cycles, and a few weren't calculated. In rev-vdW-DF2 it grew the metal in 13 of 15 that did (7 if every adsorbate crowds every other, and 4 in RPBE), though two of those were only a Cu precursor's own decomposition. The count stayed at 13 until more of nitrogen's steps were added, which made it 14, but that came after these results had been seen, so the gain is no test. It grew the metal in just 2 of 12 more that had been set aside as poorer tests. It grew a conducting nitride in 2 of 10 that did, and only from 450 °C. Of 28 that gave an oxide, another nitride or nothing, it wrongly grew the conductor in 11 (4 with that crowding), and nothing in 14. With O₂ or O₃ as the only co-reactant, all 12 processes of Co, Cu, Ni and W really gave oxides, but it gave the metal in 7. It was off by a mean 122 K (23% of the absolute temperature; +89 K with its sign) in 11 lowest reported temperatures of growth, most of all on the nitrides, against 79 K for guessing their median. In 11 temperatures of decomposition, many only bounds and none on Cu or Ni, it was off by 264 K (51%; +264 K), or 135 K (26%; +84 K) with graphite, against 66 K. Those figures count as 650 °C the 2 that didn't grow below that, and the 7 that didn't decompose (1 with graphite)."], "members": [{"member": "NiAl(100)", "note": "The precursor's carbon has no sink in the model's main runs, so any that stays shuts the face, and limits the growth by assumption. A lack of deposition by the precursor alone, or a window's upper end, is therefore no sign that it's stable. In the other limit, if its carbon can also become graphite with no barrier, which may be too easy, the precursor alone first goes on depositing at 400 °C in rev-vdW-DF2. Only bare C atoms and chains become graphite, so any other fragments can jam the face, and delay that by over 100 K.", "rev-vdW-DF2": 0.0, "r²SCAN+rVV10": 0.0, "optB88-vdW": 0.0, "RPBE": 0.0}, {"member": "NiAl(110)", "note": "Any metal from the precursor by itself grows at this compound face's rates, though it would soon cover the face, so such growth may be false. The precursor's carbon has no sink in the model's main runs, so any that stays shuts the face, and limits the growth by assumption. A lack of deposition by the precursor alone, or a window's upper end, is therefore no sign that it's stable. In the other limit, if its carbon can also become graphite with no barrier, which may be too easy, the precursor alone first goes on depositing at 225 °C in rev-vdW-DF2. Only bare C atoms and chains become graphite, so any other fragments can jam the face, and delay that by over 100 K. At 350 °C in rev-vdW-DF2 the cycles don't settle, but swing, and their mean is given. Such swings need the model's uniform layer, and may not be real.", "rev-vdW-DF2": 0.0, "r²SCAN+rVV10": 0.0, "optB88-vdW": 0.0, "RPBE": 0.0}, {"member": "Ni₂Al₃(10-11)", "note": "The precursor's carbon has no sink in the model's main runs, so any that stays shuts the face, and limits the growth by assumption. A lack of deposition by the precursor alone, or a window's upper end, is therefore no sign that it's stable. In the other limit, if its carbon can also become graphite with no barrier, which may be too easy, the precursor alone first goes on depositing at 400 °C in rev-vdW-DF2. Only bare C atoms and chains become graphite, so any other fragments can jam the face, and delay that by over 100 K. Near or below the simulated amounts of N*, DFT's layers rebuild the face or react, so their saturation is unsure, and a real face may go on reacting.", "rev-vdW-DF2": 0.0, "r²SCAN+rVV10": 0.0, "optB88-vdW": 0.0, "RPBE": 0.0}], "agreement": {"margin": 25.0, "all methods but RPBE": {"on_each_member's_sign": {"agree": 0, "disagree": 0, "too_close_to_tell": 3}, "on_each_pair's_order": {"agree": 0, "disagree": 0, "too_close_to_tell": 3}}, "all methods": {"on_each_member's_sign": {"agree": 0, "disagree": 0, "too_close_to_tell": 3}, "on_each_pair's_order": {"agree": 0, "disagree": 0, "too_close_to_tell": 3}}, "r²SCAN+rVV10 against rev-vdW-DF2": {"on_each_member's_sign": {"agree": 0, "disagree": 0, "too_close_to_tell": 3}, "on_each_pair's_order": {"agree": 0, "disagree": 0, "too_close_to_tell": 3}, "mean_difference": 0.0, "mean_absolute_difference_as_percent_of_the_mean_size": null, "mean_absolute_difference_in_changes_between_members_as_percent_of_their_mean_size": null}, "optB88-vdW against rev-vdW-DF2": {"on_each_member's_sign": {"agree": 0, "disagree": 0, "too_close_to_tell": 3}, "on_each_pair's_order": {"agree": 0, "disagree": 0, "too_close_to_tell": 3}, "mean_difference": 0.0, "mean_absolute_difference_as_percent_of_the_mean_size": null, "mean_absolute_difference_in_changes_between_members_as_percent_of_their_mean_size": null}, "RPBE against rev-vdW-DF2": {"on_each_member's_sign": {"agree": 0, "disagree": 0, "too_close_to_tell": 3}, "on_each_pair's_order": {"agree": 0, "disagree": 0, "too_close_to_tell": 3}, "mean_difference": 0.0, "mean_absolute_difference_as_percent_of_the_mean_size": null, "mean_absolute_difference_in_changes_between_members_as_percent_of_their_mean_size": null}}}]}